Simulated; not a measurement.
{"formula": "Cs3GeCl6", "space_group": "P2_1/c", "property": "Bader charges", "method": {"name": "r²SCAN+rVV10, with Bader's analysis of the density", "program": "our DFT code", "known_error": "In our tests on over 100 crystals, our DFT code's and VASP's mean charges of an element differed by 0.01 e in the median, and by about 0.3 e at most, in perchlorates, where our DFT code's match a calculation with all the electrons."}, "notes": ["A Bader charge is not an oxidation state: in a salt it's usually smaller, and in an alloy it also counts how the atoms share the space.", "Our own script averages the atoms' charges, and gives any maximum of the density on a bond between two like atoms of a non-metal or metalloid to those atoms.", "The remaining notes are on the crystal's structure and ground state.", "r²SCAN+rVV10 can choose the wrong magnetic order, or give one to a crystal that really has none."], "caution": "The crystal's structure or ground state is in some doubt; see the notes after the results.", "values": {"mean_charges_e": {"Cs": 0.87, "Ge": 1.5, "Cl": -0.69}, "mean_basin_volumes_Å3": {"Cs": 38.9, "Ge": 12.1, "Cl": 34.5}}, "structure": {"cell": {"a": 7.531, "b": 8.218, "c": 13.491, "beta": 123.74}, "sites": [["Cs", "2a", 0, 0, 0], ["Cs", "4e", 0.2271, 0.0699, 0.7533], ["Ge", "2d", 0.5, 0, 0.5], ["Cl", "4e", 0.1899, 0.1542, 0.4664], ["Cl", "4e", 0.3037, 0.7397, 0.457], ["Cl", "4e", 0.363, 0.0227, 0.2871]], "relaxed_in": "r²SCAN+rVV10", "starting_structure": "a guess, made by putting other elements into a known structure and scaling its cell"}, "ground_state": {"method": "r²SCAN+rVV10", "program": "our DFT code", "energy_above_hull_meV_per_atom": 108, "magnetic_order": "antiferromagnetic"}, "notes_on_the_results": {"notes": ["The basins leave out 3% of the cell, where the density is under 0.001 electrons per bohr³.", "The remaining notes are on the crystal's structure and ground state.", "Where a spin is spread over several atoms, as here, the gap in r²SCAN+rVV10 was typically about half of HSE06's in our tests."]}, "run_times": {"this_property": ["Our DFT code, r²SCAN+rVV10 single point with Bader charges (40 atoms, 32 k-points, spin-polarised): 49 s on 16 vCPUs (AMD EPYC)."]}}